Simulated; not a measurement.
{"reaction": "NiCl2 + SiHCl → Ni(SiHCl2)Cl", "what": "Insertion in the gas: SiHCl inserts into the Ni–Cl bond.", "about": "One reaction of two uncharged molecules in the gas. The first is a precursor for atomic layer or chemical vapour deposition, a fragment of one or the product of its earlier exchanges, and the other a co-reactant, etchant, by-product or radical that it may meet. Such reactions run where doses overlap, and are only analogues of those on a surface. The reaction was listed by rule, so the same pair may react faster in another way, and its molecules may never have been made. Each is taken as a monomer, though some, such as BH3 and many of Al's, dimerise. Formulas show which atoms are joined, and no multiple bonds.", "method": {"program": "PySCF 2.15.1, in Gaussian basis sets with density fitting. Elements beyond Kr have scalar-relativistic core potentials, and lighter ones no relativity.", "search": "The learned potential OrbMol-v2 searched each molecule's shapes, conformers and spins. It sought the path from random guesses with the bonds half made, and by drawing the free molecules together, and followed each saddle down on both sides. Isomers of one complex are taken to interconvert freely.", "structures": "The lowest few forms of each molecule and the lowest path's saddles were relaxed in ωB97X-D3(BJ), in def2-TZVP with def2-SVP on C and H. So were that path's intermediates, and the reactants' complex and the deepest one where the potential binds them by over 34 kJ/mol, in one whole spin. That functional also gave the harmonic vibrations (by finite differences), the dipoles, the Mayer bond orders and the Hirshfeld charges, whose free atoms are spherical, spin-restricted Hartree–Fock ones.", "energies": "Single points on those structures in def2-TZVPD, with no counterpoise correction. ωB97M-V is the main method, and each molecule has the spin that is lowest in it. Open shells are unrestricted, and so is a singlet saddle, pair's complex or molecule with a partly filled d shell, where ωB97X-D3(BJ) finds that lower. Those states were tested for stability only in that functional, from which the others start. The d⁰ molecules of Cr, Ru and Os were tested too, unless a doubt says otherwise, but are taken as open shells only where all four functionals prefer that by 8 kJ/mol or more, since exact exchange favours it. Other singlet molecules are restricted and untested. r²SCAN has no exact exchange, and usually puts barriers too low. Spin–orbit coupling is left out, but for the levels of free O, OH and halogen atoms, which are from separate first-order PBE0 runs in our DFT code.", "CCSD(T)": "On restricted Hartree–Fock orbitals with a frozen core, in def2-TZVPP, plus MP2's change on going to def2-QZVPP. It isn't extrapolated to a complete basis. Transition metals' outer s and p shells, and the d shells of Ga to Br and In to I, are correlated in these valence bases with no counterpoise correction, which overbinds their saddles and complexes (by up to 26 kJ/mol, or 39%, in a few tests in MP2).", "thermal_terms": "Ideal gases at 1 bar, of rigid rotors with unscaled harmonic vibrations, each in one conformer. The entropy of modes under about 100 cm⁻¹ is damped by Grimme's formula. All the methods share these terms.", "rates": "Transition-state theory from the free reactants over each saddle, with Eckart's tunnelling. That is in series with their meeting, as hard spheres 5 Å across, and with the products' parting, by detailed balance with such a meeting (or for a single product, with its falling apart at kT/h). They're forward rates, in the limit of high pressure, with any complex in a steady state. An error of 10 kJ/mol changes one eightfold at 300 °C. The shared entropies' error can be tenfold too, and isn't in the spread."}, "known_errors": ["Against measurements on small molecules, ωB97M-V missed three of our five marks. Its reaction enthalpies are off by 7 kJ/mol on average (8%) in 27 cases with no transition metal, which passed, and by 20 (24%) in 14 with one, which missed. Its 16 rates of abstraction are off threefold on average, which passed. Its 12 other rates are off twentyfold, and their changes between like cases by 106%, which missed. The worst are its only two of transition metals: Ti(NMe2)4 with NH3 is ten million times too slow, for no known reason, and Fe(CO)4 with H2, which changes spin, 20,000 times too fast. Its 20 activation energies are off by 7 kJ/mol (42%), which missed. In that order CCSD(T), which lacks that Ti case, is off by 6%, 16%, elevenfold, eightfold and 21%. Four more cases have no calculated rate. Nearly all the rates are of silanes and germanes, and none is of Mo, W, Ru, Rh or Ir, nor of an exchange between centres, a silylation, an addition to an oxo or a transfer of O.", "In 47 random cases with a rate, most of them small, a separate search from other random starts gave one over ten times higher in 1 (2%), by 300,000 times, and over ten times lower in 2.", "DFT refines only the potential's lowest saddle for a stage, unless that fails. "], "molecules": {"NiCl2": {"spin": "triplet", "reacting_bonds": ["Ni–Cl 2.07 Å, order 1.15"], "charges_e": ["Ni +0.41"], "dipole_D": 0.01, "symmetry_number": 2}, "SiHCl": {"spin": "singlet", "dipole_D": 1.05, "symmetry_number": 1}, "Ni(SiHCl2)Cl": {"spin": "singlet", "other_spins_over_it_kJ_mol": {"triplet": {"ωB97M-V": 25.3, "PW6B95-D3(BJ)": 24.3, "PBE0-D3(BJ)": 17.2, "r²SCAN-D4": 43.9}}, "reacting_bonds": ["Ni–Si 2.07 Å, order 1.06", "Si–Cl 2.02 Å, order 1.23"], "charges_e": ["Ni +0.04", "Si +0.33"], "dipole_D": 3.37, "symmetry_number": 1}}, "the_parted_bond_in_the_product": "Ni–Cl 3.59 Å, order 0.03", "reaction_enthalpy_at_298_K_kJ_mol": {"ωB97M-V": -179.0, "PW6B95-D3(BJ)": -189.0, "PBE0-D3(BJ)": -191.5, "r²SCAN-D4": -223.0, "CCSD(T)": -220.1, "range": "44.0 kJ/mol, 22% of their mean size", "signs": "agree"}, "of_which_zero_point_kJ_mol": 11.4, "reaction_entropy_at_298_K_J_mol_K": -158.3, "ωB97M-V_reaction_free_energy_at_1_bar_kJ_mol": {"100 °C": -119.9, "200 °C": -104.0, "300 °C": -88.3, "400 °C": -72.7}, "paths": [{"whole_spin": "singlet", "tries": 88, "path": "The lowest found. A lower one may exist.", "stages": [{"saddle_between": "an intermediate with both the old and the new bonds and the product, by descents in DFT", "imaginary_mode_cm-1": "74i", "enthalpy_over_the_free_reactants_at_298_K_kJ_mol": {"ωB97M-V": -75.0, "PW6B95-D3(BJ)": -96.5, "PBE0-D3(BJ)": -104.9, "r²SCAN-D4": -118.1, "range": "43.1 kJ/mol, 44% of their mean size", "signs": "agree"}, "of_which_zero_point_kJ_mol": 6.9, "entropy_at_298_K_J_mol_K": -159.5, "parting": ["Ni–Cl 2.36 Å, order 0.36"], "forming": ["Ni–Si 2.36 Å, order 0.49", "Si–Cl 2.09 Å, order 1.01"], "other_bonds_between_the_two": ["Ni–H 1.63 Å, order 0.32"], "charge_on_the_first_reactants_atoms_e": -0.25, "spin_on_them": -0.79, "structure_Å": "Ni 0.00 0.00 0.00; Cl -0.30 2.08 -0.12; Cl 0.36 -2.09 -1.04; Si 0.37 -2.08 1.05; H -0.03 -0.63 1.51; Cl -1.11 -3.30 1.71"}]}, {"whole_spin": "triplet", "tries": 64, "path": "The lowest found. A lower one may exist.", "stages": [{"no_barrier": "On the potential the free reactants can fall together into the product with no barrier. ωB97X-D3(BJ) single points at 22 places on that approach, from -9 to -200 kJ/mol over those molecules in their lowest spins, show none over 4 kJ/mol, though one between two of them wouldn't show, and that functional and basis tend to bind more than ωB97M-V does."}], "lowest_complexes_found": [{"what": "the reactants' complex", "enthalpy_over_the_free_reactants_at_298_K_kJ_mol": {"ωB97M-V": -108.9, "PW6B95-D3(BJ)": -114.2, "PBE0-D3(BJ)": -118.5, "r²SCAN-D4": -119.7, "range": "10.8 kJ/mol, 9% of their mean size", "signs": "agree"}, "entropy_at_298_K_J_mol_K": -142.9, "parting": ["Ni–Cl 2.25 Å, order 0.63"], "forming": ["Ni–Si 3.13 Å, order 0.05", "Si–Cl 2.31 Å, order 0.65"], "other_bonds_between_the_two": ["Ni–Cl 2.25 Å, order 0.63"], "charge_on_the_first_reactants_atoms_e": 0.04, "spin_on_them": 1.92}]}], "rates": {"whole_spin": "triplet", "no_saddle": "The methods enter only by the reaction's free energy, so their agreement says nothing of the rate's error.", "°C": [100, 200, 300, 400], "log10_rate_constant_cm3_per_molecule_and_s": {"hard spheres": [-9.5, -9.4, -9.4, -9.3]}, "ωB97M-V_log10_chance_per_collision": [0.0, 0.0, 0.0, 0.0], "ωB97M-V_limited_at_300_°C_by": "the reactants' meeting, so this is only a ceiling, and the need to line up can make the real rate far lower"}, "doubts": ["A single product has to lose its energy in collisions, so at a reactor's low pressure the rate can be far lower, or the product may fall apart in another way.", "Some of these results are doubtful; see the notes after them."], "notes_on_the_results": {"doubts": ["CCSD(T) is unsure for Ni(SiHCl2)Cl, whose T1 diagnostic is 0.052.", "The singlet saddle mixes spins (⟨S²⟩ is 0.96 in ωB97M-V, for 0), so one determinant describes it poorly, and nothing was projected out.", "In DFT the singlet path stops at an intermediate, and the rest of the way wasn't followed, so a higher saddle may have been missed.", "The rate is the triplet path's, which the products in their lowest spins can reach only by a change of spin. That crossing wasn't calculated, and can make it far slower, unless they can first form in that spin at little cost.", "In the product an atom bridges the metal and a Si (Si–Cl 2.15 Å, order 0.87), which its formula doesn't show."]}, "run_times": ["search over shapes, conformers and spins, with the learned potential OrbMol-v2, 3 runs (3 to 6 atoms): 12 to 25 s each on 4 vCPUs (AMD EPYC, Intel Xeon).", "ωB97X-D3(BJ) relaxations and vibrations, and single points in four functionals, in PySCF, 2 runs (3 to 6 atoms): 596 to 5,076 s each on 16 vCPUs (AMD EPYC).", "ωB97X-D3(BJ) relaxations and vibrations, and single points in four functionals, in PySCF (3 atoms): 33 s on 4 vCPUs (AMD EPYC).", "search for a reaction's path, with the learned potential OrbMol-v2, 2 runs (6 atoms): 47 to 117 s each on 16 vCPUs (AMD EPYC, Intel Xeon).", "ωB97X-D3(BJ) saddle search and vibrations, and single points in four functionals, in PySCF (6 atoms): 2,954 s on 8 vCPUs (AMD EPYC).", "ωB97X-D3(BJ) single points along a path, in PySCF (6 atoms): 1,916 s on 8 vCPUs (AMD EPYC).", "ωB97X-D3(BJ) relaxation of a complex, its vibrations, and single points in four functionals, in PySCF (6 atoms): 2,006 s on 8 vCPUs (AMD EPYC).", "CCSD(T) in a triple-zeta basis, and MP2 in that and a quadruple-zeta one, in PySCF, 2 runs (3 to 6 atoms): 410 to 1,157 s each on 8 vCPUs (AMD EPYC, Intel Xeon).", "CCSD(T) in a triple-zeta basis, and MP2 in that and a quadruple-zeta one, in PySCF (3 atoms): 40 s on 4 vCPUs (AMD EPYC)."]}